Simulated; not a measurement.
{"series": "Diffusion of H along grain boundaries of Ru (hcp)", "what_changes": "the boundary", "about": "These values are gathered from the members' own records, and the series may have further members that aren't given here. A pair of members is compared in the methods that have both. The methods disagree on it if two put it in opposite orders, each by more than any stated margin, and it's otherwise too close to tell if one is within that margin. Signs are counted likewise. A percentage is null where the mean size is within the margin. Agreement between methods doesn't show that they're right.", "quantities": [{"quantity": "activation energy in the easiest direction, in eV", "methods_and_checks": ["r²SCAN forms and saddles in the DFT code, from a learned potential's search, with the other methods as single points on those structures, scaled to their own lattices. They're at 0 K, with one defect in a small periodic cell. Each activation energy counts from the lowest state in its own cell, so a boundary that binds the mover can have a higher one than the crystal and still carry more. H, B, C, N and O were made to travel only as interstitials. This sort missed its lab check, of activation energies in metals. Differences between guests in one metal were off by 0.41 eV, or 148% of their measured size. Differences between metals' self-diffusion were off by 0.50 eV, or 54% of their measured size. Most guests' measurements are of the triple product, which includes segregation, and were compared with the route's top over the guest in the perfect crystal. The median of three of our higher-energy boundaries stood for a polycrystal. Each was taken in its easiest direction, though a real polycrystal needs the harder ones too."], "members": [{"member": "Σ13 (31-40)[0001] symmetric tilt boundary", "r²SCAN": 0.21, "PBEsol": 0.24, "RPBE": 0.2}, {"member": "(10-11)[1-210] symmetric tilt boundary", "r²SCAN": 0.38, "PBEsol": 0.43, "RPBE": 0.35}, {"member": "(11-22)[1-100] symmetric tilt boundary", "r²SCAN": 0.45, "PBEsol": 0.56, "RPBE": 0.44}, {"member": "(10-13)[1-210] symmetric tilt boundary", "r²SCAN": 0.36, "PBEsol": 0.5, "RPBE": 0.37}, {"member": "(10-12)[1-210] symmetric tilt boundary", "r²SCAN": 0.29, "PBEsol": 0.33, "RPBE": 0.27}, {"member": "(11-21)[1-100] symmetric tilt boundary", "r²SCAN": 0.48, "PBEsol": 0.55, "RPBE": 0.46}, {"member": "(20-21)[1-210] symmetric tilt boundary", "r²SCAN": 0.1, "PBEsol": 0.1, "RPBE": 0.08}, {"member": "Σ7 (0001) twist boundary", "r²SCAN": 0.6, "PBEsol": 0.69, "RPBE": 0.56}, {"member": "Σ7 (21-30)[0001] symmetric tilt boundary", "r²SCAN": 0.13, "PBEsol": 0.2, "RPBE": 0.13}, {"member": "(11-23)[1-100] symmetric tilt boundary", "r²SCAN": 0.3, "PBEsol": 0.32, "RPBE": 0.27}, {"member": "(21-31) twin boundary", "r²SCAN": 0.2, "PBEsol": 0.13, "RPBE": 0.16}, {"member": "(11-24)[1-100] symmetric tilt boundary", "r²SCAN": 0.68, "PBEsol": 0.73, "RPBE": 0.62}], "agreement": {"margin": 0.05, "all methods": {"on_each_member's_sign": {"agree": 12, "disagree": 0}, "on_each_pair's_order": {"agree": 56, "disagree": 1, "too_close_to_tell": 9}}, "PBEsol against r²SCAN": {"on_each_member's_sign": {"agree": 12, "disagree": 0}, "on_each_pair's_order": {"agree": 56, "disagree": 1, "too_close_to_tell": 9}, "mean_difference": 0.05, "mean_absolute_difference_as_percent_of_the_mean_size": 17.7, "mean_absolute_difference_in_changes_between_members_as_percent_of_their_mean_size": 28.9}, "RPBE against r²SCAN": {"on_each_member's_sign": {"agree": 12, "disagree": 0}, "on_each_pair's_order": {"agree": 60, "disagree": 0, "too_close_to_tell": 6}, "mean_difference": -0.0225, "mean_absolute_difference_as_percent_of_the_mean_size": 6.9, "mean_absolute_difference_in_changes_between_members_as_percent_of_their_mean_size": 10.4}}}, {"quantity": "segregation energy of the lowest state, in eV (negative where it's bound)", "methods_and_checks": ["r²SCAN forms and saddles in the DFT code, from a learned potential's search, with the other methods as single points on those structures, scaled to their own lattices. They're at 0 K, with one defect in a small periodic cell. Each activation energy counts from the lowest state in its own cell, so a boundary that binds the mover can have a higher one than the crystal and still carry more. H, B, C, N and O were made to travel only as interstitials. This sort missed its lab check, of activation energies in metals. Differences between guests in one metal were off by 0.41 eV, or 148% of their measured size. Differences between metals' self-diffusion were off by 0.50 eV, or 54% of their measured size. Most guests' measurements are of the triple product, which includes segregation, and were compared with the route's top over the guest in the perfect crystal. The median of three of our higher-energy boundaries stood for a polycrystal. Each was taken in its easiest direction, though a real polycrystal needs the harder ones too."], "members": [{"member": "Σ13 (31-40)[0001] symmetric tilt boundary", "r²SCAN": -0.22, "PBEsol": -0.21, "RPBE": -0.19}, {"member": "(10-11)[1-210] symmetric tilt boundary", "r²SCAN": -0.06, "PBEsol": -0.07, "RPBE": -0.05}, {"member": "(11-22)[1-100] symmetric tilt boundary", "r²SCAN": -0.1, "PBEsol": -0.13, "RPBE": -0.1}, {"member": "(10-13)[1-210] symmetric tilt boundary", "r²SCAN": -0.24, "PBEsol": -0.26, "RPBE": -0.22}, {"member": "(10-12)[1-210] symmetric tilt boundary", "r²SCAN": -0.09, "PBEsol": -0.11, "RPBE": -0.08}, {"member": "(11-21)[1-100] symmetric tilt boundary", "r²SCAN": 0.02, "PBEsol": 0.01, "RPBE": 0.01}, {"member": "(20-21)[1-210] symmetric tilt boundary", "r²SCAN": -0.25, "PBEsol": -0.26, "RPBE": -0.23}, {"member": "Σ7 (0001) twist boundary", "r²SCAN": -0.21, "PBEsol": -0.23, "RPBE": -0.19}, {"member": "Σ7 (21-30)[0001] symmetric tilt boundary", "r²SCAN": -0.3, "PBEsol": -0.32, "RPBE": -0.27}, {"member": "(11-23)[1-100] symmetric tilt boundary", "r²SCAN": -0.2, "PBEsol": -0.25, "RPBE": -0.19}, {"member": "(21-31) twin boundary", "r²SCAN": -0.42, "PBEsol": -0.42, "RPBE": -0.37}, {"member": "(11-24)[1-100] symmetric tilt boundary", "r²SCAN": -0.4, "PBEsol": -0.4, "RPBE": -0.35}], "agreement": {"margin": 0.05, "all methods": {"on_each_member's_sign": {"agree": 10, "disagree": 0, "too_close_to_tell": 2}, "on_each_pair's_order": {"agree": 50, "disagree": 0, "too_close_to_tell": 16}}, "PBEsol against r²SCAN": {"on_each_member's_sign": {"agree": 11, "disagree": 0, "too_close_to_tell": 1}, "on_each_pair's_order": {"agree": 51, "disagree": 0, "too_close_to_tell": 15}, "mean_difference": -0.015, "mean_absolute_difference_as_percent_of_the_mean_size": 8.0, "mean_absolute_difference_in_changes_between_members_as_percent_of_their_mean_size": 11.3}, "RPBE against r²SCAN": {"on_each_member's_sign": {"agree": 10, "disagree": 0, "too_close_to_tell": 2}, "on_each_pair's_order": {"agree": 50, "disagree": 0, "too_close_to_tell": 16}, "mean_difference": 0.02, "mean_absolute_difference_as_percent_of_the_mean_size": 10.4, "mean_absolute_difference_in_changes_between_members_as_percent_of_their_mean_size": 13.5}}}, {"quantity": "activation energy in the easiest direction less the perfect crystal's, in eV", "methods_and_checks": ["r²SCAN forms and saddles in the DFT code, from a learned potential's search, with the other methods as single points on those structures, scaled to their own lattices. They're at 0 K, with one defect in a small periodic cell. Each activation energy counts from the lowest state in its own cell, so a boundary that binds the mover can have a higher one than the crystal and still carry more. H, B, C, N and O were made to travel only as interstitials. This sort missed its lab check, of activation energies in metals. Differences between guests in one metal were off by 0.41 eV, or 148% of their measured size. Differences between metals' self-diffusion were off by 0.50 eV, or 54% of their measured size. Most guests' measurements are of the triple product, which includes segregation, and were compared with the route's top over the guest in the perfect crystal. The median of three of our higher-energy boundaries stood for a polycrystal. Each was taken in its easiest direction, though a real polycrystal needs the harder ones too."], "members": [{"member": "Σ13 (31-40)[0001] symmetric tilt boundary", "r²SCAN": -0.31, "PBEsol": -0.35, "RPBE": -0.3}, {"member": "(10-11)[1-210] symmetric tilt boundary", "r²SCAN": -0.14, "PBEsol": -0.16, "RPBE": -0.14}, {"member": "(11-22)[1-100] symmetric tilt boundary", "r²SCAN": -0.07, "PBEsol": -0.02, "RPBE": -0.06}, {"member": "(10-13)[1-210] symmetric tilt boundary", "r²SCAN": -0.16, "PBEsol": -0.08, "RPBE": -0.13}, {"member": "(10-12)[1-210] symmetric tilt boundary", "r²SCAN": -0.23, "PBEsol": -0.25, "RPBE": -0.22}, {"member": "(11-21)[1-100] symmetric tilt boundary", "r²SCAN": -0.04, "PBEsol": -0.03, "RPBE": -0.04}, {"member": "(20-21)[1-210] symmetric tilt boundary", "r²SCAN": -0.42, "PBEsol": -0.48, "RPBE": -0.41}, {"member": "Σ7 (0001) twist boundary", "r²SCAN": 0.09, "PBEsol": 0.1, "RPBE": 0.07}, {"member": "Σ7 (21-30)[0001] symmetric tilt boundary", "r²SCAN": -0.39, "PBEsol": -0.38, "RPBE": -0.36}, {"member": "(11-23)[1-100] symmetric tilt boundary", "r²SCAN": -0.22, "PBEsol": -0.26, "RPBE": -0.23}, {"member": "(21-31) twin boundary", "r²SCAN": -0.32, "PBEsol": -0.45, "RPBE": -0.34}, {"member": "(11-24)[1-100] symmetric tilt boundary", "r²SCAN": 0.16, "PBEsol": 0.15, "RPBE": 0.13}], "agreement": {"margin": 0.05, "all methods": {"on_each_member's_sign": {"agree": 10, "disagree": 0, "too_close_to_tell": 2}, "on_each_pair's_order": {"agree": 56, "disagree": 1, "too_close_to_tell": 9}}, "PBEsol against r²SCAN": {"on_each_member's_sign": {"agree": 10, "disagree": 0, "too_close_to_tell": 2}, "on_each_pair's_order": {"agree": 56, "disagree": 1, "too_close_to_tell": 9}, "mean_difference": -0.0133, "mean_absolute_difference_as_percent_of_the_mean_size": 18.8, "mean_absolute_difference_in_changes_between_members_as_percent_of_their_mean_size": 28.2}, "RPBE against r²SCAN": {"on_each_member's_sign": {"agree": 11, "disagree": 0, "too_close_to_tell": 1}, "on_each_pair's_order": {"agree": 60, "disagree": 0, "too_close_to_tell": 6}, "mean_difference": 0.00167, "mean_absolute_difference_as_percent_of_the_mean_size": 7.1, "mean_absolute_difference_in_changes_between_members_as_percent_of_their_mean_size": 10.3}}}, {"quantity": "activation energy of that mover's dilute flux in the easiest direction less the perfect crystal's, in eV (with the segregation energy counted)", "methods_and_checks": ["r²SCAN forms and saddles in the DFT code, from a learned potential's search, with the other methods as single points on those structures, scaled to their own lattices. They're at 0 K, with one defect in a small periodic cell. Each activation energy counts from the lowest state in its own cell, so a boundary that binds the mover can have a higher one than the crystal and still carry more. H, B, C, N and O were made to travel only as interstitials. This sort missed its lab check, of activation energies in metals. Differences between guests in one metal were off by 0.41 eV, or 148% of their measured size. Differences between metals' self-diffusion were off by 0.50 eV, or 54% of their measured size. Most guests' measurements are of the triple product, which includes segregation, and were compared with the route's top over the guest in the perfect crystal. The median of three of our higher-energy boundaries stood for a polycrystal. Each was taken in its easiest direction, though a real polycrystal needs the harder ones too."], "members": [{"member": "Σ13 (31-40)[0001] symmetric tilt boundary", "r²SCAN": -0.53, "PBEsol": -0.56, "RPBE": -0.49}, {"member": "(10-11)[1-210] symmetric tilt boundary", "r²SCAN": -0.2, "PBEsol": -0.23, "RPBE": -0.2}, {"member": "(11-22)[1-100] symmetric tilt boundary", "r²SCAN": -0.17, "PBEsol": -0.15, "RPBE": -0.15}, {"member": "(10-13)[1-210] symmetric tilt boundary", "r²SCAN": -0.4, "PBEsol": -0.35, "RPBE": -0.35}, {"member": "(10-12)[1-210] symmetric tilt boundary", "r²SCAN": -0.32, "PBEsol": -0.36, "RPBE": -0.3}, {"member": "(11-21)[1-100] symmetric tilt boundary", "r²SCAN": -0.02, "PBEsol": -0.02, "RPBE": -0.03}, {"member": "(20-21)[1-210] symmetric tilt boundary", "r²SCAN": -0.67, "PBEsol": -0.75, "RPBE": -0.64}, {"member": "Σ7 (0001) twist boundary", "r²SCAN": -0.12, "PBEsol": -0.12, "RPBE": -0.12}, {"member": "Σ7 (21-30)[0001] symmetric tilt boundary", "r²SCAN": -0.69, "PBEsol": -0.7, "RPBE": -0.63}, {"member": "(11-23)[1-100] symmetric tilt boundary", "r²SCAN": -0.42, "PBEsol": -0.51, "RPBE": -0.42}, {"member": "(21-31) twin boundary", "r²SCAN": -0.74, "PBEsol": -0.87, "RPBE": -0.71}, {"member": "(11-24)[1-100] symmetric tilt boundary", "r²SCAN": -0.24, "PBEsol": -0.26, "RPBE": -0.23}], "agreement": {"margin": 0.05, "all methods": {"on_each_member's_sign": {"agree": 11, "disagree": 0, "too_close_to_tell": 1}, "on_each_pair's_order": {"agree": 58, "disagree": 0, "too_close_to_tell": 8}}, "PBEsol against r²SCAN": {"on_each_member's_sign": {"agree": 11, "disagree": 0, "too_close_to_tell": 1}, "on_each_pair's_order": {"agree": 58, "disagree": 0, "too_close_to_tell": 8}, "mean_difference": -0.03, "mean_absolute_difference_as_percent_of_the_mean_size": 11.1, "mean_absolute_difference_in_changes_between_members_as_percent_of_their_mean_size": 20.2}, "RPBE against r²SCAN": {"on_each_member's_sign": {"agree": 11, "disagree": 0, "too_close_to_tell": 1}, "on_each_pair's_order": {"agree": 59, "disagree": 0, "too_close_to_tell": 7}, "mean_difference": 0.0208, "mean_absolute_difference_as_percent_of_the_mean_size": 6.0, "mean_absolute_difference_in_changes_between_members_as_percent_of_their_mean_size": 9.1}}}]}